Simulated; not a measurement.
{"series": "Adsorption of SiMe3Cl on rutile TiO₂(110)", "what_changes": "how the surface is ended", "about": "These values are gathered from the members' own records, and the series may have further members that aren't given here. A pair of members is compared in the methods that have both. The methods disagree on it if two put it in opposite orders, each by more than any stated margin, and it's otherwise too close to tell if one is within that margin. Signs are counted likewise. A percentage is null where the mean size is within the margin. Agreement between methods doesn't show that they're right.", "quantities": [{"quantity": "adsorption energy, in eV", "methods_and_checks": ["Plane-wave PAW DFT, with one adsorbate in a periodic slab's cell. A learned potential proposed the poses, r²SCAN+rVV10 relaxed the best, and the other functionals took its lowest structure, which they relaxed again on metals and left as it was elsewhere, so another form may be lower in them. Each value is for the lowest structure found in which the adsorbate stays whole, counted from the clean slab and the free adsorbate, and is negative for binding. A member that reacted in every start, or in effect in its lowest structure, is missing. Reactions weren't searched for and no barrier was calculated, so a member with no remark on a lower product may be only metastable too. Members can also differ in their cell, as each one's coverage shows, and unlike surfaces in their slab's thickness and in how fully they're ended."], "members": [{"member": "bare rutile TiO₂(110)", "note": "0.9 per nm²; Cl bonded to the surface's Ti at 2.76 Å; the search also met a lower product of a reaction, at -1.74 eV in r²SCAN+rVV10; its class is unchecked against measurements", "r²SCAN+rVV10": -0.93, "rev-vdW-DF2": -0.78, "RPBE-D3": -0.83, "HSE06-D3": -1.1, "ωB97M-V": -1.0}, {"member": "chlorinated rutile TiO₂(110), with 2.6 terminal Cl and 2.6 bridging Cl per nm²", "note": "0.9 per nm²; Cl bonded to the surface's Ti at 2.82 Å; its class is unchecked against measurements", "r²SCAN+rVV10": -0.8, "rev-vdW-DF2": -0.69, "RPBE-D3": -0.65, "HSE06-D3": -0.97, "ωB97M-V": -0.89}, {"member": "fluorinated rutile TiO₂(110), with 5.2 terminal F and 5.2 bridging F per nm²", "note": "0.9 per nm²; no bond to the surface; counted from a metastable form of the clean slab; its class is unchecked against measurements", "r²SCAN+rVV10": -0.38, "rev-vdW-DF2": -0.3, "RPBE-D3": -0.37, "HSE06-D3": -0.49, "ωB97M-V": -0.41}], "agreement": {"margin": 0.05, "all methods": {"on_each_member's_sign": {"agree": 3, "disagree": 0}, "on_each_pair's_order": {"agree": 3, "disagree": 0}}, "rev-vdW-DF2 against r²SCAN+rVV10": {"on_each_member's_sign": {"agree": 3, "disagree": 0}, "on_each_pair's_order": {"agree": 3, "disagree": 0}, "mean_difference": 0.113, "mean_absolute_difference_as_percent_of_the_mean_size": 16.1, "mean_absolute_difference_in_changes_between_members_as_percent_of_their_mean_size": 12.7}, "RPBE-D3 against r²SCAN+rVV10": {"on_each_member's_sign": {"agree": 3, "disagree": 0}, "on_each_pair's_order": {"agree": 3, "disagree": 0}, "mean_difference": 0.0867, "mean_absolute_difference_as_percent_of_the_mean_size": 12.3, "mean_absolute_difference_in_changes_between_members_as_percent_of_their_mean_size": 25.5}, "HSE06-D3 against r²SCAN+rVV10": {"on_each_member's_sign": {"agree": 3, "disagree": 0}, "on_each_pair's_order": {"agree": 3, "disagree": 0}, "mean_difference": -0.15, "mean_absolute_difference_as_percent_of_the_mean_size": 21.3, "mean_absolute_difference_in_changes_between_members_as_percent_of_their_mean_size": 10.9}, "ωB97M-V against r²SCAN+rVV10": {"on_each_member's_sign": {"agree": 3, "disagree": 0}, "on_each_pair's_order": {"agree": 3, "disagree": 0}, "mean_difference": -0.0633, "mean_absolute_difference_as_percent_of_the_mean_size": 9.0, "mean_absolute_difference_in_changes_between_members_as_percent_of_their_mean_size": 10.9}}}]}